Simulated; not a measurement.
{"formula": "Y4Rh4Ge3", "space_group": "C2/c", "property": "Bader charges", "method": {"name": "r²SCAN, with Bader's analysis of the density", "program": "our DFT code", "known_error": "In our tests on over 100 crystals, our DFT code's and VASP's mean charges of an element differed by 0.01 e in the median, and by about 0.3 e at most, in perchlorates, where our DFT code's match a calculation with all the electrons."}, "notes": ["Sites are numbered by element in the order of the structure's list, and are given only where an element's atoms differ by 0.05 e or more.", "A Bader charge is not an oxidation state: in a salt it's usually smaller, and in an alloy it also counts how the atoms share the space.", "Our own script averages the atoms' charges, and gives any maximum of the density on a bond between two like atoms of a non-metal or metalloid to those atoms.", "Electrons between the atoms, as in an electride, count as an atom's unless the density has a maximum there."], "values": {"mean_charges_e": {"Y": 1.67, "Rh": -1.24, "Ge": -0.57}, "charges_of_unlike_sites_e": {"Rh1": -1.35, "Rh2": -1.14, "Ge1": -0.66, "Ge2": -0.53}, "mean_basin_volumes_Å3": {"Y": 15.4, "Rh": 22.7, "Ge": 19.9}}, "structure": {"cell": {"a": 20.975, "b": 5.498, "c": 7.802, "beta": 109.61}, "sites": [["Y", "8f", 0.0671, 0.1489, 0.1665], ["Y", "8f", 0.1715, 0.3834, 0.8982], ["Rh", "8f", 0.0622, 0.3629, 0.516], ["Rh", "8f", 0.2216, 0.1537, 0.3092], ["Ge", "4e", 0, 0.6512, 0.25], ["Ge", "8f", 0.1699, 0.121, 0.5532]], "relaxed_in": "r²SCAN", "starting_structure": "a guess, made by putting other elements into another crystal's structure, and relaxing or resizing it with learned potentials"}, "ground_state": {"method": "r²SCAN", "program": "our DFT code", "energy_above_hull_meV_per_atom": 0, "magnetic_order": "none"}, "run_times": {"this_property": ["Our DFT code, r²SCAN single point with Bader charges (22 atoms, 243 k-points): 42 s on 16 vCPUs (Intel Xeon)."]}}